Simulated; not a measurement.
{"series": "Diffusion of Co along the Σ3 (112)[1-10] symmetric tilt boundary of metals", "what_changes": "the host", "about": "These values are gathered from the members' own records, and the series may have further members that aren't given here. A pair of members is compared in the methods that have both. The methods disagree on it if two put it in opposite orders, each by more than any stated margin, and it's otherwise too close to tell if one is within that margin. Signs are counted likewise. A percentage is null where the mean size is within the margin. Agreement between methods doesn't show that they're right.", "quantities": [{"quantity": "activation energy in the easiest direction, in eV", "methods_and_checks": ["r²SCAN forms and saddles in the DFT code, from a learned potential's search, with the other methods as single points on those structures, scaled to their own lattices. They're at 0 K, with one defect in a small periodic cell. Each activation energy counts from the lowest state in its own cell, so a boundary that binds the mover can have a higher one than the crystal and still carry more. H, B, C, N and O were made to travel only as interstitials. This sort missed its lab check, of activation energies in metals. Differences between guests in one metal were off by 0.41 eV, or 148% of their measured size. Differences between metals' self-diffusion were off by 0.50 eV, or 54% of their measured size. Most guests' measurements are of the triple product, which includes segregation, and were compared with the route's top over the guest in the perfect crystal. The median of three of our higher-energy boundaries stood for a polycrystal. Each was taken in its easiest direction, though a real polycrystal needs the harder ones too."], "members": [{"member": "Cu (fcc)", "r²SCAN": 1.29, "PBEsol": 1.47, "RPBE": 1.14}, {"member": "Rh (fcc)", "r²SCAN": 2.46, "PBEsol": 2.63, "RPBE": 2.25}, {"member": "Ta (bcc)", "r²SCAN": 2.53, "PBEsol": 2.46, "RPBE": 2.35}, {"member": "W (bcc)", "r²SCAN": 4.89, "PBEsol": 4.68, "RPBE": 4.41}, {"member": "Ir (fcc)", "r²SCAN": 3.17, "PBEsol": 3.38, "RPBE": 2.88}], "agreement": {"margin": 0.05, "PBEsol against r²SCAN": {"on_each_member's_sign": {"agree": 5, "disagree": 0}, "on_each_pair's_order": {"agree": 9, "disagree": 1}, "mean_difference": 0.056, "mean_absolute_difference_as_percent_of_the_mean_size": 5.9, "mean_absolute_difference_in_changes_between_members_as_percent_of_their_mean_size": 13.8}, "RPBE against r²SCAN": {"on_each_member's_sign": {"agree": 5, "disagree": 0}, "on_each_pair's_order": {"agree": 10, "disagree": 0}, "mean_difference": -0.262, "mean_absolute_difference_as_percent_of_the_mean_size": 9.1, "mean_absolute_difference_in_changes_between_members_as_percent_of_their_mean_size": 9.7}}}, {"quantity": "segregation energy of the lowest state, in eV (negative where it's bound)", "methods_and_checks": ["r²SCAN forms and saddles in the DFT code, from a learned potential's search, with the other methods as single points on those structures, scaled to their own lattices. They're at 0 K, with one defect in a small periodic cell. Each activation energy counts from the lowest state in its own cell, so a boundary that binds the mover can have a higher one than the crystal and still carry more. H, B, C, N and O were made to travel only as interstitials. This sort missed its lab check, of activation energies in metals. Differences between guests in one metal were off by 0.41 eV, or 148% of their measured size. Differences between metals' self-diffusion were off by 0.50 eV, or 54% of their measured size. Most guests' measurements are of the triple product, which includes segregation, and were compared with the route's top over the guest in the perfect crystal. The median of three of our higher-energy boundaries stood for a polycrystal. Each was taken in its easiest direction, though a real polycrystal needs the harder ones too."], "members": [{"member": "Cu (fcc)", "r²SCAN": 0.0, "PBEsol": 0.02, "RPBE": 0.01}, {"member": "Rh (fcc)", "r²SCAN": -0.12, "PBEsol": -0.15, "RPBE": -0.11}, {"member": "Ta (bcc)", "r²SCAN": -0.02, "PBEsol": 0.05, "RPBE": 0.03}, {"member": "W (bcc)", "r²SCAN": -0.41, "PBEsol": -0.45, "RPBE": -0.41}, {"member": "Ir (fcc)", "r²SCAN": -0.1, "PBEsol": -0.11, "RPBE": -0.1}], "agreement": {"margin": 0.05, "PBEsol against r²SCAN": {"on_each_member's_sign": {"agree": 3, "disagree": 0, "too_close_to_tell": 2}, "on_each_pair's_order": {"agree": 8, "disagree": 0, "too_close_to_tell": 2}, "mean_difference": 0.002, "mean_absolute_difference_as_percent_of_the_mean_size": 26.2, "mean_absolute_difference_in_changes_between_members_as_percent_of_their_mean_size": 29.3}, "RPBE against r²SCAN": {"on_each_member's_sign": {"agree": 3, "disagree": 0, "too_close_to_tell": 2}, "on_each_pair's_order": {"agree": 8, "disagree": 0, "too_close_to_tell": 2}, "mean_difference": 0.014, "mean_absolute_difference_as_percent_of_the_mean_size": 10.8, "mean_absolute_difference_in_changes_between_members_as_percent_of_their_mean_size": 12.0}}}, {"quantity": "activation energy in the easiest direction less the perfect crystal's, in eV", "methods_and_checks": ["r²SCAN forms and saddles in the DFT code, from a learned potential's search, with the other methods as single points on those structures, scaled to their own lattices. They're at 0 K, with one defect in a small periodic cell. Each activation energy counts from the lowest state in its own cell, so a boundary that binds the mover can have a higher one than the crystal and still carry more. H, B, C, N and O were made to travel only as interstitials. This sort missed its lab check, of activation energies in metals. Differences between guests in one metal were off by 0.41 eV, or 148% of their measured size. Differences between metals' self-diffusion were off by 0.50 eV, or 54% of their measured size. Most guests' measurements are of the triple product, which includes segregation, and were compared with the route's top over the guest in the perfect crystal. The median of three of our higher-energy boundaries stood for a polycrystal. Each was taken in its easiest direction, though a real polycrystal needs the harder ones too."], "members": [{"member": "Cu (fcc)", "r²SCAN": -0.69, "PBEsol": -0.89, "RPBE": -0.7}, {"member": "Rh (fcc)", "r²SCAN": -0.98, "PBEsol": -1.16, "RPBE": -0.96}, {"member": "Ta (bcc)", "r²SCAN": -0.03, "PBEsol": -0.18, "RPBE": -0.14}, {"member": "W (bcc)", "r²SCAN": -0.39, "PBEsol": -0.12, "RPBE": -0.19}, {"member": "Ir (fcc)", "r²SCAN": -0.9, "PBEsol": -0.98, "RPBE": -0.93}], "agreement": {"margin": 0.05, "PBEsol against r²SCAN": {"on_each_member's_sign": {"agree": 4, "disagree": 0, "too_close_to_tell": 1}, "on_each_pair's_order": {"agree": 9, "disagree": 1}, "mean_difference": -0.068, "mean_absolute_difference_as_percent_of_the_mean_size": 29.4, "mean_absolute_difference_in_changes_between_members_as_percent_of_their_mean_size": 43.2}, "RPBE against r²SCAN": {"on_each_member's_sign": {"agree": 4, "disagree": 0, "too_close_to_tell": 1}, "on_each_pair's_order": {"agree": 8, "disagree": 0, "too_close_to_tell": 2}, "mean_difference": 0.014, "mean_absolute_difference_as_percent_of_the_mean_size": 12.4, "mean_absolute_difference_in_changes_between_members_as_percent_of_their_mean_size": 27.8}}}, {"quantity": "activation energy of that mover's dilute flux in the easiest direction less the perfect crystal's, in eV (with the segregation energy counted)", "methods_and_checks": ["r²SCAN forms and saddles in the DFT code, from a learned potential's search, with the other methods as single points on those structures, scaled to their own lattices. They're at 0 K, with one defect in a small periodic cell. Each activation energy counts from the lowest state in its own cell, so a boundary that binds the mover can have a higher one than the crystal and still carry more. H, B, C, N and O were made to travel only as interstitials. This sort missed its lab check, of activation energies in metals. Differences between guests in one metal were off by 0.41 eV, or 148% of their measured size. Differences between metals' self-diffusion were off by 0.50 eV, or 54% of their measured size. Most guests' measurements are of the triple product, which includes segregation, and were compared with the route's top over the guest in the perfect crystal. The median of three of our higher-energy boundaries stood for a polycrystal. Each was taken in its easiest direction, though a real polycrystal needs the harder ones too."], "members": [{"member": "Cu (fcc)", "r²SCAN": -0.69, "PBEsol": -0.87, "RPBE": -0.7}, {"member": "Rh (fcc)", "r²SCAN": -1.1, "PBEsol": -1.31, "RPBE": -1.07}, {"member": "Ta (bcc)", "r²SCAN": -0.05, "PBEsol": -0.13, "RPBE": -0.11}, {"member": "W (bcc)", "r²SCAN": -0.8, "PBEsol": -0.57, "RPBE": -0.6}, {"member": "Ir (fcc)", "r²SCAN": -0.99, "PBEsol": -1.09, "RPBE": -1.03}], "agreement": {"margin": 0.05, "PBEsol against r²SCAN": {"on_each_member's_sign": {"agree": 4, "disagree": 0, "too_close_to_tell": 1}, "on_each_pair's_order": {"agree": 9, "disagree": 1}, "mean_difference": -0.068, "mean_absolute_difference_as_percent_of_the_mean_size": 22.0, "mean_absolute_difference_in_changes_between_members_as_percent_of_their_mean_size": 40.8}, "RPBE against r²SCAN": {"on_each_member's_sign": {"agree": 4, "disagree": 0, "too_close_to_tell": 1}, "on_each_pair's_order": {"agree": 8, "disagree": 1, "too_close_to_tell": 1}, "mean_difference": 0.024, "mean_absolute_difference_as_percent_of_the_mean_size": 9.4, "mean_absolute_difference_in_changes_between_members_as_percent_of_their_mean_size": 24.6}}}]}